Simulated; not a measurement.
{"formula": "CeP6N12H4", "space_group": "Fmm2", "property": "magnetic ground state among collinear orders", "method": {"name": "r²SCAN", "program": "dft", "known_error": "On compounds of Ce, Yb and the actinides in our tests, it told rightly whether a magnet has a net moment or is an antiferromagnet in 29 of 41, and gave moments to 30 of 43 that have no magnetic order. Its competing phases and elements may have used any of our builds. Put on one zero, their energies agreed within 0.13 meV per atom in nine of ten, but about one magnetic run in fifty ended in another state."}, "notes": ["The moments are spins alone, and a site's is that within a sphere whose radius is about 0.4 of its atom's shortest bond.", "The polarisation is averaged over about 0.1 eV.", "r²SCAN leaves the 4f electron of trivalent Ce at the Fermi level, which can make an insulator a metal. A partly filled 4f shell has several states in r²SCAN, and a calculation can end in one that is up to 0.1 eV per atom above the lowest.", "Without a U, r²SCAN can turn an insulating salt or complex with moments into a metal.", "r²SCAN can give a metal moments that are too large, or that the real one lacks, and can choose the wrong order.", "The moment on Ce is the spin alone, without the orbital moment, which opposes the spin and is usually larger."], "caution": "Some of these results are doubtful; see the notes after them.", "structure": {"cell": {"a": 8.712, "b": 23.2, "c": 4.911}, "sites": [["Ce", "4a", 0, 0, 0.0291], ["P", "8c", 0, 0.2148, 0.4306], ["P", "16e", 0.1627, 0.0992, 0.4773], ["N", "8c", 0, 0.0723, 0.567], ["N", "8c", 0, 0.2282, 0.1096], ["N", "16e", 0.1471, 0.1719, 0.5078], ["N", "16e", 0.1967, 0.0805, 0.1668], ["H", "16e", 0.2482, 0.1915, -0.0034]], "relaxed_in": "r²SCAN", "starting_structure": "a guess, made by putting other elements into another crystal's structure, and relaxing or resizing it with learned potentials"}, "values": {"magnetic_order": "ferromagnetic", "kind_of_order_is_decided_in_this_method": false, "net_moment_μB_per_formula_unit": 1.99, "magnetisation_T": 0.094, "site_moments_μB": {"Ce": 1.42}, "list_of_orders_from_another_structure_or_filling": [{"order": "spins opposed in all of the Ce–Ce pairs at 4.93 Å, half at 5.00 Å and half at 11.83 Å", "energy_meV_per_magnetic_atom": -37}, {"order": "spins opposed in none of the Ce–Ce pairs at 4.93 Å, all at 5.00 Å and all at 11.83 Å", "energy_meV_per_magnetic_atom": -4.5}, {"order": "spins opposed in none of the Ce–Ce pairs at 4.93 Å, all at 5.00 Å and none at 11.83 Å", "energy_meV_per_magnetic_atom": -4.2}, {"order": "spins opposed in none of the Ce–Ce pairs at 4.93 Å, none at 5.00 Å and all at 11.83 Å", "energy_meV_per_magnetic_atom": -1.0}, {"order": "parallel spins", "energy_meV_per_magnetic_atom": 0}]}, "ground_state": {"method": "r²SCAN", "program": "dft", "energy_above_hull_meV_per_atom": 47}, "notes_on_the_results": {"notes": ["By their coarse meshes of k-points, the list's energies can be several meV off.", "The magnetic order is undecided, since an order that lay near or below parallel spins in rougher runs has no final run on this structure. The values are for the lowest that has one.", "This is the lowest state found from six collinear starts. The list's distances and energies, per Ce, are from rougher runs with fewer k-points, on the structure to which parallel spins first relaxed. With the two compared states relaxed and with the full k-points, the best other state lies 14.7 meV per Ce higher. The list leaves out the state without moments, which lies at +839.", "Parallel spins gain 66 meV per Ce by a distortion that changes the crystal's symmetry, to which an opposed order led. Much of that gain may come from another filling of the f orbitals, and not from the atoms' moves.", "A distortion to a lower symmetry shifts atoms by up to 0.01 Å, which is averaged out in the structure that is given.", "Another order, which lay 4.5 meV per Ce below parallel spins in the rougher runs, has no final run on this state's structure. So their lead may be smaller.", "The list is from before parallel spins gained 66 meV per Ce, so its differences hold much of that gain, and aren't couplings of the spins.", "The minority spin has a gap of 5.07 eV, with the Fermi level within 0.05 eV of its upper edge."]}}